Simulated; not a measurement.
{"series": "The size of Se on a site of C in crystals with a gap, at the charge +1", "what_changes": "the host", "about": "These values are gathered from the members' own records, and the series may have further members that aren't given here. A pair of members is compared in the methods that have both. The methods disagree on it if two put it in opposite orders, each by more than any stated margin, and it's otherwise too close to tell if one is within that margin. Signs are counted likewise. A percentage is null where the mean size is within the margin. Agreement between methods doesn't show that they're right.", "quantities": [{"quantity": "the relaxation volume with the Fermi level tied to the conduction band's edge, in Å³", "methods_and_checks": ["Plane-wave PAW DFT, from supercells' stresses, with each method on its own lattice. Against measurements, and as a share of their mean size, HSE06 missed the volumes of 12 dopants in Si, Ge, GaAs and diamond by 20% on average, the pressure shifts of 16 levels in Si, Ge, GaAs and InP by 19%, and the traceless dipoles of 6 defects in Si and diamond by 26%, with every clear sign right. Most of those levels' shifts are largely the band's own. No other host was checked, and so no oxide or nitride."], "members": [{"member": "4H-SiC", "HSE06": 14.2, "DD-r²SCAN": 14.3, "r²SCAN": 14.5}, {"member": "diamond", "HSE06": 12.8, "DD-r²SCAN": 12.9, "r²SCAN": 13.2}], "agreement": {"margin": 0.7, "all methods": {"on_each_member's_sign": {"agree": 2, "disagree": 0}, "on_each_pair's_order": {"agree": 1, "disagree": 0}}, "DD-r²SCAN against HSE06": {"on_each_member's_sign": {"agree": 2, "disagree": 0}, "on_each_pair's_order": {"agree": 1, "disagree": 0}, "mean_difference": 0.1, "mean_absolute_difference_as_percent_of_the_mean_size": 0.7, "mean_absolute_difference_in_changes_between_members_as_percent_of_their_mean_size": 0.0}, "r²SCAN against HSE06": {"on_each_member's_sign": {"agree": 2, "disagree": 0}, "on_each_pair's_order": {"agree": 1, "disagree": 0}, "mean_difference": 0.35, "mean_absolute_difference_as_percent_of_the_mean_size": 2.6, "mean_absolute_difference_in_changes_between_members_as_percent_of_their_mean_size": 7.1}}}]}